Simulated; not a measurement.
{"property": "nucleation of a metal on a surface: a small cluster, flat against heaped", "metal": "Nb", "atoms": 4, "substrate": "W(110)", "series": ["Nb clusters on W(110), by the number of atoms", "Clusters of 4 atoms on W(110), by the metal", "Clusters of 4 Nb atoms, by the substrate"], "slab": "The slab was cut from the bulk crystal, and its lowest 48 atoms are held. Its cell has 96 atoms.", "method": "Plane-wave PAW DFT, with a dipole correction, a 3×3 k-mesh and 0.15 eV of Gaussian smearing, from which the energies are extrapolated to none. r²SCAN+rVV10 (cutoff 450 eV) chose the structures. RPBE (420 eV) and PBEsol (420 eV) relaxed those again wherever they give a value, with no wider search. Each of these has its own lattice constant. In the DFT code each final energy had a search for lower electronic states with collinear spins, which doesn't try every magnetic order. There is no spin–orbit, zero-point or thermal term, and no vibrations were calculated. The free atom is in each method's lowest state, which needn't be the real atom's.", "search": "The learned potentials PET-MAD-S v1.6.0 and PET-OMat-S v1.0.0 (with D3) relaxed 200 random, grown and altered starts, and any that split or came within 4.3 Å of its periodic image was dropped. r²SCAN+rVV10 at 450 eV on a 2×2 k-mesh shifted off Γ began to relax 8 of their low structures, and went on with 2, of which 2 had the full settings. A potential also chose some of the relaxations' steps, but every structure here ends on DFT's own forces (at most 0.06 eV/Å, or 0.08 in the other relaxed methods).", "definitions": "A cluster is heaped if an atom sits on top of others, or stands over 1.2 Å above one and clearly further from the slab, so an upright one counts. Any other is called flat, and can be tilted, puckered or even three-dimensional. Either may be a saddle. One under which a bond of the slab has parted counts apart, as reacted. Reactions, alloying and defects weren't searched for. But for their difference, the energies are of the lower of flat and heaped, and a positive binding is a gain.", "known_errors": "This method missed our own marks against measurements. In r²SCAN+rVV10, dimers' binding on metals had a median error of 47% (0.09 eV; always guessing the measured median gives 34%), too strong in 6 of 14, with the right sign in 10 of 11 changes over 0.1 eV. Lone atoms' binding, nearly all on metals, had a median error of 26% (0.53 eV; always guessing the measured median gives 15%), too strong in 21 of 26, with the right sign in 48 of 62 changes over 0.1 eV. Whether the flat cluster of six is the lower gave the observed wetting in 50 of 59 pairs, and wrongly said 'wets' in 9 and 'does not wet' in 0, while guessing that metals alone are wetted gets 50. No nitride, silica or passivated face was among these. A search of twice the effort from another seed, on 25 random pairs of this sort, ended over 0.1 eV lower for 8 of 129 structures and as much higher for 1 (by at most 1.2 eV, or 11% of that one's binding against free atoms). It found 6 forms that the first hadn't, and missed 3. With a denser mesh (and a metal one layer thicker) or a wider sheet, the binding per atom of 12 clusters of four against free atoms moved by at most 0.09 eV (2%). Heaped less flat moved by at most 0.11 eV (10% of its mean size), but for one case whose new search missed the lowest heap, by 2.0 eV.", "doubts": ["Some of these results are doubtful; see the notes after them."], "energies_eV": {"heaped less flat, for the whole cluster (positive if flat is lower)": {"r²SCAN+rVV10": 2.69, "RPBE": 2.42, "PBEsol": 2.63}, "binding per atom, against lone adatoms": {"r²SCAN+rVV10": 0.41, "RPBE": 0.39, "PBEsol": 0.51}, "binding of the last atom, against a lone adatom": {"r²SCAN+rVV10": 0.62, "RPBE": 0.63, "PBEsol": 0.85}, "energy per atom over the bulk metal": {"r²SCAN+rVV10": 0.02, "RPBE": 0.01, "PBEsol": 0.11}, "binding per atom, against free atoms": {"r²SCAN+rVV10": 6.74, "RPBE": 6.38, "PBEsol": 7.59}, "binding against two clusters, of 2 and 2 atoms": {"r²SCAN+rVV10": 0.86, "RPBE": 0.81, "PBEsol": 1.05}}, "agreement_on_the_sign": {"heaped less flat, for the whole cluster (positive if flat is lower)": "all 3 methods agree", "binding per atom, against lone adatoms": "all 3 methods agree"}, "structures_in_r²SCAN+rVV10": {"surface_cell_ang": [[10.95, -7.74], [7.3, 10.33]], "flat": {"shape": "planar", "raised_atoms": 0, "distances_between_neighbours_ang": [2.73, 2.73, 2.73, 2.74, 3.14], "each_atom's_nearest_in_the_slab_ang": ["W 2.59, W 2.59", "W 2.63, W 2.67", "W 2.63, W 2.67", "W 2.59, W 2.59"], "heights_over_the_clean_slab's_highest_atom_but_H_ang": [2.12, 2.13, 2.13, 2.12], "largest_move_of_a_slab_atom_but_H_ang": 0.08, "bader_charge_e": 1.03, "atoms'_Hirshfeld_moments_muB": [0.1, 0.1, 0.1, 0.1], "moment_of_the_cell_muB": 0.6, "work_function_eV": 3.87, "binding_within_the_cluster_lifted_off_and_frozen_eV": 8.65, "binding_of_that_frozen_cluster_to_the_slab_eV": 18.3, "distance_to_its_periodic_image_ang": 8.9, "atoms_from_its_middle_ang": ["Nb -1.83 1.29 -0.01", "Nb 0.91 1.28 0.01", "Nb -0.91 -1.28 0.01", "Nb 1.83 -1.29 -0.01"], "nearest_slab_atoms_ang": ["W -2.75 0.00 -2.05", "W 2.75 0.00 -2.05", "W -0.91 2.59 -2.05", "W 0.91 -2.59 -2.05", "W 0.00 0.00 -2.10", "W 1.84 2.60 -2.12", "W -1.84 -2.60 -2.12", "W -3.68 2.60 -2.09", "W 3.68 -2.60 -2.09"]}, "heaped": {"shape": "three-dimensional", "raised_atoms": 1, "distances_between_neighbours_ang": [2.38, 2.42, 2.42, 3.0, 3.0, 3.09], "each_atom's_nearest_in_the_slab_ang": ["W 3.98", "W 2.65, W 2.72, W 2.81", "W 2.65, W 2.71, W 2.81", "W 2.68, W 2.75, W 2.75"], "heights_over_the_clean_slab's_highest_atom_but_H_ang": [3.81, 2.13, 2.13, 2.19], "largest_move_of_a_slab_atom_but_H_ang": 0.07, "bader_charge_e": 1.02, "atoms'_Hirshfeld_moments_muB": [0.0, 0.0, 0.0, 0.0], "moment_of_the_cell_muB": 0.0, "work_function_eV": 4.13, "binding_within_the_cluster_lifted_off_and_frozen_eV": 10.19, "binding_of_that_frozen_cluster_to_the_slab_eV": 14.07, "distance_to_its_periodic_image_ang": 9.6, "atoms_from_its_middle_ang": ["Nb -0.02 0.01 1.24", "Nb -1.59 -0.77 -0.43", "Nb 0.20 1.75 -0.43", "Nb 1.41 -1.00 -0.38"], "nearest_slab_atoms_ang": ["W -0.98 0.69 -2.56", "W 2.70 -1.91 -2.53", "W 0.85 3.30 -2.56", "W -2.83 -1.91 -2.56", "W -0.07 -1.92 -2.50", "W 1.79 0.70 -2.50", "W -1.89 3.27 -2.53", "W -3.71 0.69 -2.53"]}}, "lone_adatom": {"binding_against_the_free_atom_eV": {"r²SCAN+rVV10": 6.33, "RPBE": 5.99, "PBEsol": 7.08}, "in_r²SCAN+rVV10": {"each_atom's_nearest_in_the_slab_ang": ["W 2.53, W 2.53, W 2.85, W 2.87"], "heights_over_the_clean_slab's_highest_atom_but_H_ang": [1.94], "largest_move_of_a_slab_atom_but_H_ang": 0.11, "bader_charge_e": 0.41, "atoms'_Hirshfeld_moments_muB": [0.0], "moment_of_the_cell_muB": 0.0, "work_function_eV": 4.53}}, "free_atom's_unpaired_electrons": {"r²SCAN+rVV10": 5.0, "RPBE": 5.0, "PBEsol": 5.0}, "bulk_metal_cohesive_energy_eV": {"r²SCAN+rVV10": 6.76, "RPBE": 6.39, "PBEsol": 7.7}, "clean_slab_in_r²SCAN+rVV10": {"work_function_eV": 4.98}, "other_runs": "Those of the lone adatom, the clean slab and the other references are in this pair's record of two atoms, and each smaller cluster's in its own.", "notes_on_the_results": {"doubts": ["The program questioned the state or energy of the free atom in PBEsol (fractionally_occupied_shell)."]}, "run_times": ["search for a cluster's structures on the learned potential PET-MAD-S v1.6.0 (100 atoms): 236 s on 8 vCPUs (Intel Xeon).", "search for a cluster's structures on the learned potential PET-OMat-S v1.0.0 (100 atoms): 330 s on 8 vCPUs (AMD EPYC).", "r²SCAN+rVV10 points of a first look at a cluster (first steps chosen on PET-MAD-S v1.6.0, corrected to them), in the DFT code, 6 runs (100 atoms): 261 to 1,367 s each on 8 vCPUs (AMD EPYC, AMD EPYC 9755, Intel Xeon).", "r²SCAN+rVV10 points of a first look at a cluster (first steps chosen on PET-OMat-S v1.0.0, corrected to them), in the DFT code, 2 runs (100 atoms): 410 to 432 s each on 8 vCPUs (AMD EPYC 9755, Intel Xeon).", "r²SCAN+rVV10 points that relax a cluster (first steps chosen on PET-MAD-S v1.6.0, corrected to them), in the DFT code (100 atoms): 446 s on 8 vCPUs (AMD EPYC).", "r²SCAN+rVV10 points that relax a cluster, with the search for lower states (first steps chosen on PET-OMat-S v1.0.0, corrected to them), in the DFT code (100 atoms): 2,861 s on 32 vCPUs (AMD EPYC 9755).", "r²SCAN+rVV10 points that relax a cluster, with the search for lower states (first steps chosen on PET-MAD-S v1.6.0, corrected to them), in the DFT code (100 atoms): 1,307 s on 32 vCPUs (AMD EPYC 9755).", "RPBE points that relax a cluster, with the search for lower states (first steps chosen on PET-OMat-S v1.0.0, corrected to them), in the DFT code (100 atoms): 700 s on 32 vCPUs (AMD EPYC 9755).", "PBEsol points that relax a cluster, with the search for lower states (first steps chosen on PET-OMat-S v1.0.0, corrected to them), in the DFT code (100 atoms): 425 s on 32 vCPUs (AMD EPYC).", "r²SCAN+rVV10 single points of a cluster lifted off its slab, with the search for lower states, in the DFT code, 2 runs (4 atoms): 1,096 to 1,097 s each on 8 vCPUs (Intel Xeon).", "RPBE points that relax a cluster, with the search for lower states (first steps chosen on PET-MAD-S v1.6.0, corrected to them), in the DFT code (100 atoms): 695 s on 32 vCPUs (Intel Xeon).", "PBEsol points that relax a cluster, with the search for lower states (first steps chosen on PET-MAD-S v1.6.0, corrected to them), in the DFT code (100 atoms): 1,921 s on 32 vCPUs (Intel Xeon)."]}